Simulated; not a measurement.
{"formula": "Fr2CoCrS4", "space_group": "Fddd", "property": "magnetic ground state among collinear orders", "method": {"name": "r²SCAN+rVV10", "program": "dft", "known_error": "On insulators without a U in our tests, it told rightly whether a magnet has a net moment or is an antiferromagnet in 124 of 135, missed measured ordered moments by 0.4 μB on average, and gave an order to 9 of 22 that really have none."}, "notes": ["The moments are spins alone, and a site's is that within a sphere whose radius is about 0.4 of its atom's shortest bond.", "The values with spin–orbit coupling rest on a further run, with no atom moved and the spins started along c. All the others leave it out.", "Nearly all the compounds of Fr from which the hull is built are copies of like elements' compounds, so a missing competing phase is likelier than usual.", "r²SCAN's large moments can open a gap in a chalcogenide or pnictide of Fe, Co or Ni that is really a metal, as FeSe is, though a real gap may also be over twice as wide."], "caution": "Some of these results are doubtful; see the notes after them.", "values": {"magnetic_order": "ferrimagnetic", "kind_of_order_is_decided_in_this_method": false, "net_moment_μB_per_formula_unit": 1.0, "magnetisation_T": 0.049, "site_moments_μB": {"Co": 2.16, "Cr": -1.69, "S": 0.11}, "with_spin_orbit": {"sizes_of_spin_moments_μB": {"Co": 2.15, "Cr": 1.69}, "net_spin_moment_μB_per_formula_unit": 1.0}, "without_it_on_the_same_k_points": {"sizes_of_spin_moments_μB": {"Co": 2.16, "Cr": 1.69}, "net_spin_moment_μB_per_formula_unit": 1.0}, "list_of_orders": [{"order": "the ground state's order (spins opposed in all of the Co–Cr pairs at 2.71 Å, all at 7.03 Å and none of the Co–Co pairs at 7.26 Å)", "energy_meV_per_magnetic_atom": -108}, {"order": "spins opposed in all of the Co–Cr pairs at 2.71 Å, all at 7.03 Å and half of the Co–Co pairs at 7.26 Å", "energy_meV_per_magnetic_atom": -108}, {"order": "spins opposed in all of the Co–Cr pairs at 2.71 Å, all at 7.03 Å and all of the Co–Co pairs at 7.26 Å", "energy_meV_per_magnetic_atom": -108}, {"order": "parallel spins", "energy_meV_per_magnetic_atom": 0}]}, "structure": {"origin_choice": 2, "cell": {"a": 5.412, "b": 14.057, "c": 24.832}, "sites": [["Fr", "16g", 0.125, 0.125, 0.4483], ["Co", "8a", 0.125, 0.125, 0.125], ["Cr", "8b", 0.125, 0.125, 0.625], ["S", "32h", 0.1173, 0.289, 0.9253]], "relaxed_in": "r²SCAN+rVV10", "starting_structure": "a guess, made by putting other elements into another crystal's structure, with its cell estimated from like compounds, by learned potentials and a fit to DFT's volumes"}, "ground_state": {"method": "r²SCAN+rVV10", "program": "dft", "energy_above_hull_meV_per_atom": 0}, "notes_on_the_results": {"notes": ["By their coarse meshes of k-points, the list's energies can be several meV off.", "The magnetic order is undecided, since the lowest states are too close to rank with confidence. One of them has opposed spins and no net moment, and the values are for another. Spins are opposed in all of the Co–Cr pairs at 2.71 Å.", "This is the lowest state found from 27 collinear starts. The list's distances and energies, per Co or Cr atom, are from rougher runs with fewer k-points, on one structure close to the final one. With the two compared states relaxed and with the full k-points, this state lies 43 meV per Co or Cr atom below parallel spins. The list leaves out further states, from −20 up."]}}